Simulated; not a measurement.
{"series": "The ideal strength of rock-salt crystals in tension along [2 1 0]", "what_changes": "the crystal", "about": "These values are gathered from the members' own records, and the series may have further members that aren't given here. A pair of members is compared in the methods that have both. The methods disagree on it if two put it in opposite orders, each by more than any stated margin, and it's otherwise too close to tell if one is within that margin. Signs are counted likewise. A percentage is null where the mean size is within the margin. Agreement between methods doesn't show that they're right.", "quantities": [{"quantity": "the peak stress, in GPa", "methods_and_checks": ["The ideal strength is the first peak of the true stress against the engineering strain, along a path that keeps the cell's periodicity and the symmetry that the load leaves. It is an upper bound for a crystal with no defects, and real ones usually fail far below it. Each functional followed its own path in VASP 6.6.1 (a patched build). On the cases calculated so far, the main method missed its check against published measurements, most of them taken from abstracts or at second hand: the limit in tension should be at least the strength of the best whiskers, nanowires and sheets, and was 2.4 times that at the median of 31 axes. But it was over 10% below in 5, mostly fcc metals along [1 1 0], whose measurements are themselves doubtful. Over all, the order was right in 84% of the pairs whose measurements differ by over 30%."], "members": [{"member": "rock-salt TiN", "note": "In r²SCAN the path becomes unstable at about 10.7% strain and 34.1 GPa, which is 91% of its highest stress, by a soft phonon at q = (0.5, -0.5, 0). Beyond that the crystal would leave this path. It may fail there, or turn into a less symmetric form that carries more, which wasn't followed.", "r2SCAN": 37.5, "PBEsol": 39.3, "RPBE": 31.7}, {"member": "rock-salt ZrN", "r2SCAN": 32.1, "PBEsol": 33.9, "RPBE": 27.6}, {"member": "rock-salt NbN", "note": "In r²SCAN this structure is unstable, or nearly so, even with no load: its lowest phonon is 10.63i THz at q = (1, 0, 0), and its stiffness's least eigenvalue 65 GPa. So the values are those of a crystal that may distort only as far as its cell and symmetry allow.", "r2SCAN": 14.4, "PBEsol": 16.9, "RPBE": 14.4}], "agreement": {"margin": 0.2, "all methods": {"on_each_member's_sign": {"agree": 3, "disagree": 0}, "on_each_pair's_order": {"agree": 3, "disagree": 0}}, "PBEsol against r2SCAN": {"on_each_member's_sign": {"agree": 3, "disagree": 0}, "on_each_pair's_order": {"agree": 3, "disagree": 0}, "mean_difference": 2.03, "mean_absolute_difference_as_percent_of_the_mean_size": 7.3, "mean_absolute_difference_in_changes_between_members_as_percent_of_their_mean_size": 3.0}, "RPBE against r2SCAN": {"on_each_member's_sign": {"agree": 3, "disagree": 0}, "on_each_pair's_order": {"agree": 3, "disagree": 0}, "mean_difference": -3.43, "mean_absolute_difference_as_percent_of_the_mean_size": 12.3, "mean_absolute_difference_in_changes_between_members_as_percent_of_their_mean_size": 25.1}}}, {"quantity": "the strain at the peak, in per cent", "methods_and_checks": ["The ideal strength is the first peak of the true stress against the engineering strain, along a path that keeps the cell's periodicity and the symmetry that the load leaves. It is an upper bound for a crystal with no defects, and real ones usually fail far below it. Each functional followed its own path in VASP 6.6.1 (a patched build). On the cases calculated so far, the main method missed its check against published measurements, most of them taken from abstracts or at second hand: the limit in tension should be at least the strength of the best whiskers, nanowires and sheets, and was 2.4 times that at the median of 31 axes. But it was over 10% below in 5, mostly fcc metals along [1 1 0], whose measurements are themselves doubtful. Over all, the order was right in 84% of the pairs whose measurements differ by over 30%."], "members": [{"member": "rock-salt TiN", "note": "In r²SCAN the path becomes unstable at about 10.7% strain and 34.1 GPa, which is 91% of its highest stress, by a soft phonon at q = (0.5, -0.5, 0). Beyond that the crystal would leave this path. It may fail there, or turn into a less symmetric form that carries more, which wasn't followed.", "r2SCAN": 15.0, "PBEsol": 16.1, "RPBE": 15.0}, {"member": "rock-salt ZrN", "r2SCAN": 15.0, "PBEsol": 16.2, "RPBE": 15.0}, {"member": "rock-salt NbN", "note": "In r²SCAN this structure is unstable, or nearly so, even with no load: its lowest phonon is 10.63i THz at q = (1, 0, 0), and its stiffness's least eigenvalue 65 GPa. So the values are those of a crystal that may distort only as far as its cell and symmetry allow.", "r2SCAN": 6.2, "PBEsol": 6.6, "RPBE": 6.6}], "agreement": {"margin": 2.0, "all methods": {"on_each_member's_sign": {"agree": 3, "disagree": 0}, "on_each_pair's_order": {"agree": 2, "disagree": 0, "too_close_to_tell": 1}}, "PBEsol against r2SCAN": {"on_each_member's_sign": {"agree": 3, "disagree": 0}, "on_each_pair's_order": {"agree": 2, "disagree": 0, "too_close_to_tell": 1}, "mean_difference": 0.9, "mean_absolute_difference_as_percent_of_the_mean_size": 7.5, "mean_absolute_difference_in_changes_between_members_as_percent_of_their_mean_size": 9.1}, "RPBE against r2SCAN": {"on_each_member's_sign": {"agree": 3, "disagree": 0}, "on_each_pair's_order": {"agree": 2, "disagree": 0, "too_close_to_tell": 1}, "mean_difference": 0.133, "mean_absolute_difference_as_percent_of_the_mean_size": 1.1, "mean_absolute_difference_in_changes_between_members_as_percent_of_their_mean_size": 4.5}}}]}